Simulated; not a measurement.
{"property": "energy of slip along a plane", "host": "WSi2", "host_structure": "C11b", "slip": "slip by [1 0 0] on (0 1 1)", "condition": "+3% of normal strain", "series": ["The slip by [1 0 0] on (0 1 1) in C11b WSi2, by normal strain"], "definition": "It's the generalised stacking-fault energy: the excess over the perfect crystal, for each unit of area, as the crystal above a plane slips on that below. Its highest value is the unstable fault energy, and isn't a dislocation's Peierls barrier. On the straight path the atoms and the cell relax only along the normal. Its second half mirrors its first. On the free path they also relax sideways, at right angles to the vector. No atom relaxes along the vector, and the plane keeps its smallest cell, so a lower route may exist. Where the plane has unlike gaps between its layers of atoms, the curve is for one of them, which the structure shows. The strain lies along the normal, with the plane's lattice held. Every functional's energy is at r²SCAN's constant normal stress, and counts the work done against that, which is most of the strain's effect, so their agreement on it says little.", "method": "r²SCAN, with plane waves and PAW, in a leaning periodic cell of 21 atoms with no vacuum, and one slip plane in its 21 Å. The learned potential PET-MAD mapped 121 shifts, up to 1.1 Å to either side of the straight path, in the unstrained neutral crystal, in each of 2 gaps between atomic planes, and chose the gap. Its lowest route gave the free path's starts. The plane waves faded out smoothly about a cutoff of 330 eV, with Gaussian smearing of 0.2 eV, and energies are taken to zero width. It was relaxed on 10×7×2 k-points, and its energy is on 17×13×2 (generalised). The DFT code's search for lower electronic states ran on each final structure, and included magnetic ones. PBEsol, RPBE and LDA repeated the highest points as single points on r²SCAN's structures, at 330, 330 and 330 eV. The structures were scaled by 0.999 for PBEsol, 1.011 for RPBE and 0.993 for LDA, which brings the pure host to that functional's own volume. There is no spin–orbit coupling, and no vibration or temperature. Neighbours are listed out to 3.15 Å, or to 1.22 times the nearest one's distance if that is more.", "known_errors": "The energy of slip hasn't been checked against measurements. Cells half as long again moved six curves' tops by 0.3% on average. A search on a wider grid, with about four times the points, found no lower unbroken path for any of 20 curves drawn at random. The effect of strain or of carriers hasn't been checked against measurements.", "geometry_r2SCAN": {"vector_in_the_printed_cells_ang": [-3.211, 0.0, 0.0], "its_length_ang": 3.211, "gap_between_the_atomic_planes_ang": 1.002}, "straight_path": {"highest_energy_mJ_per_m2": {"r2SCAN": 1547, "PBEsol": 1578, "RPBE": 1307, "LDA": 1585}, "agreement": "The methods agree on the sign. They span 278, or 18% of their mean size.", "its_share_of_the_vector": 0.5, "steepest_slope_r2SCAN_GPa": 19.06, "curve_r2SCAN": {"share_of_the_vector": [0.083, 0.167, 0.25, 0.333, 0.417, 0.5], "energy_mJ_per_m2": [252, 746, 1179, 1413, 1509, 1547], "restoring_stress_GPa": [16.6, 18.2, 12.87, 4.99, 2.21, 0.0], "expansion_along_the_normal_ang": [0.03, 0.12, 0.22, 0.38, 0.5, 0.54], "shortest_distance_across_the_plane_ang": ["Si–Si 2.52", "Si–Si 2.48", "Si–Si 2.47", "Si–Si 2.48", "Si–Si 2.48", "Si–Si 2.48"]}, "at_the_highest_point_r2SCAN": {"on_the_coarser_mesh_mJ_per_m2": 1558, "nearest_inequivalent_atoms": [{"element": "W", "height_ang": -4.87, "neighbours_ang": "2 Si at 2.613, 1 Si at 2.619, 4 Si at 2.635, 1 Si at 2.640, 2 Si at 2.709", "bader_charge_e": 0.15}, {"element": "Si", "height_ang": -3.81, "neighbours_ang": "2 W at 2.582, 1 Si at 2.598, 2 W at 2.634, 1 W at 2.640, 2 Si at 2.657, 2 Si at 2.685", "bader_charge_e": -0.05}, {"element": "Si", "height_ang": -2.77, "neighbours_ang": "2 W at 2.572, 1 W at 2.578, 2 Si at 2.588, 1 Si at 2.598, 2 Si at 2.657, 2 W at 2.709", "bader_charge_e": -0.05}, {"element": "W", "height_ang": -1.87, "neighbours_ang": "2 Si at 2.572, 3 Si at 2.581, 2 Si at 2.627, 1 Si at 2.633, 1 Si at 2.767", "bader_charge_e": 0.17}, {"element": "Si", "height_ang": -0.83, "neighbours_ang": "1 Si at 2.482, 2 Si at 2.588, 2 W at 2.627, 1 W at 2.633, 1 W at 2.767", "bader_charge_e": -0.16}], "cell_ang": [[3.211, 0.0, 0.0], [1.606, 4.219, 0.0], [-1.606, -0.116, 21.952]], "atoms_ang": ["Si 1.606 0.578 0.393", "W 1.606 2.997 1.412", "Si 3.211 1.197 2.455", "Si 3.211 3.575 3.460", "W 1.606 1.775 4.463", "Si 0.000 -0.025 5.521", "Si 3.211 2.353 6.566", "W 1.606 0.553 7.459", "Si 1.606 2.972 8.499", "Si 1.606 1.131 10.165", "W 1.606 3.550 11.206", "Si 0.000 1.750 12.098", "Si 3.211 4.128 13.144", "W 1.606 2.328 14.201", "Si 0.000 0.528 15.204", "Si 0.000 2.906 16.209", "W 1.606 1.106 17.252", "Si 1.606 3.525 18.272", "Si 0.000 1.684 19.278", "W 3.211 4.103 20.308", "Si 1.606 2.303 21.339"]}}, "free_path": "It leapt 1.3 Å sideways between two points, past a ridge that wasn't calculated, so it gives no barrier.", "perfect_crystal_r2SCAN": {"space_group": "I4/mmm (139)", "unstrained_cell_to_which_the_indices_refer": {"a_ang": 3.211, "b_ang": 3.211, "c_ang": 7.804, "alpha": 90.0, "beta": 90.0, "gamma": 90.0}, "bulk_modulus_at_fixed_shape_and_sites_GPa": 237, "stress_xx_yy_zz_GPa_tension_positive": [3.0, 2.6, 12.9], "atoms": [{"element": "Si", "neighbours_ang": "1 Si at 2.581, 2 W at 2.622, 1 W at 2.628, 2 Si at 2.640, 2 W at 2.652, 2 Si at 2.682", "bader_charge_e": -0.06}, {"element": "W", "neighbours_ang": "4 Si at 2.622, 2 Si at 2.628, 4 Si at 2.652", "bader_charge_e": 0.12}]}, "run_times": ["r²SCAN relaxation of the perfect crystal, in the DFT code (3 atoms): 45 s on 8 vCPUs (AMD EPYC).", "a search of paths of slip on the learned potential PET-MAD (12 atoms): 66 s on 16 vCPUs (AMD EPYC).", "r²SCAN single points of the perfect crystal, in the DFT code (21 atoms): 227 s on 8 vCPUs (Intel Xeon).", "r²SCAN relaxations and single points along a slip, in the DFT code, 3 runs (21 atoms): 605 to 5,501 s each on 16 vCPUs (AMD EPYC, Intel Xeon).", "PBEsol search for the perfect crystal's volume, in the DFT code (3 atoms): 11 s on 8 vCPUs (AMD EPYC).", "PBEsol single points on r²SCAN's structures, in the DFT code (21 atoms): 187 s on 16 vCPUs (Intel Xeon).", "RPBE search for the perfect crystal's volume, in the DFT code (3 atoms): 21 s on 8 vCPUs (AMD EPYC).", "RPBE single points on r²SCAN's structures, in the DFT code (21 atoms): 446 s on 16 vCPUs (Intel Xeon).", "LDA search for the perfect crystal's volume, in the DFT code (3 atoms): 15 s on 8 vCPUs (AMD EPYC).", "LDA single points on r²SCAN's structures, in the DFT code (21 atoms): 294 s on 16 vCPUs (Intel Xeon)."]}